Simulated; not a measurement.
{"formula": "ZrGeF6", "space_group": "P2/c", "property": "infrared spectrum", "method": {"name": "r²SCAN+rVV10, from the harmonic vibrations at Γ and the Born charges, with the response to a field in r²SCAN", "program": "dft", "known_error": "In our tests of r²SCAN on 200 measured infrared and Raman lines of 41 crystals, half of the frequencies were within 1.6% and nine in ten within 7%, soft ones worst, but no intensity was compared with a measurement."}, "notes": ["By symmetry, the optical modes are 11Ag + 13Bg, seen in Raman spectra alone; and 10Au + 11Bu, seen in infrared spectra alone.", "Only a few kinds of bond are examined in naming a mode's motion, so it may also stretch others.", "The lines are at their harmonic, transverse frequencies. Stability away from Γ wasn't calculated. Intensities are areas, averaged over directions and for a mole of the formula as it's written. A relative one has the largest as 100, and is null where symmetry forbids the line. Brackets give the direction of the field that is absorbed. Only the main shares of the kinetic energy are given.", "The remaining notes are on the crystal's structure and ground state.", "The gap of a halide in r²SCAN+rVV10 is typically 25 to 35% too narrow, by our tests."], "structure": {"cell": {"a": 6.422, "b": 5.195, "c": 7.114, "beta": 118.74}, "sites": [["Zr", "2e", 0, 0.0363, 0.25], ["Ge", "2f", 0.5, 0.5902, 0.25], ["F", "4g", 0.105, 0.1963, 0.0173], ["F", "4g", 0.2424, 0.3112, 0.4174], ["F", "4g", 0.3256, 0.15, 0.8053]], "relaxed_in": "r²SCAN+rVV10", "starting_structure": "a guess, made by putting other elements into another crystal's structure, and relaxing or resizing it with learned potentials"}, "values": {"infrared_active_lines": 21, "strongest_line_cm-1": 394, "its_intensity_km_per_mol": 793, "total_intensity_km_per_mol": 3675, "highest_polar_longitudinal_frequency_cm-1": 615, "lines": [{"frequency_cm-1": 52, "symmetry": "Bu (⊥ b)", "relative_intensity": 62, "raman_active": false, "kinetic_energy": "Ge 62%, F 35%", "motion": "stretches Ge–F"}, {"frequency_cm-1": 54, "symmetry": "Bg", "relative_intensity": null, "raman_active": true, "kinetic_energy": "F 81%, Ge 19%"}, {"frequency_cm-1": 89, "symmetry": "Bg", "relative_intensity": null, "raman_active": true, "kinetic_energy": "Ge 68%, F 26%", "motion": "stretches Ge–F"}, {"frequency_cm-1": 94, "symmetry": "Ag", "relative_intensity": null, "raman_active": true, "kinetic_energy": "F 54%, Ge 36%"}, {"frequency_cm-1": 118, "symmetry": "Bg", "relative_intensity": null, "raman_active": true, "kinetic_energy": "Ge 50%, Zr 26%, F 24%"}, {"frequency_cm-1": 129, "symmetry": "Bg", "relative_intensity": null, "raman_active": true, "kinetic_energy": "F 73%"}, {"frequency_cm-1": 132, "symmetry": "Bu (⊥ b)", "relative_intensity": 5, "raman_active": false, "kinetic_energy": "F 76%, Ge 22%"}, {"frequency_cm-1": 141, "symmetry": "Au (∥ b)", "relative_intensity": 3, "raman_active": false, "kinetic_energy": "F 77%, Ge 19%"}, {"frequency_cm-1": 153, "symmetry": "Bu (⊥ b)", "relative_intensity": 17, "raman_active": false, "kinetic_energy": "F 46%, Zr 32%, Ge 22%"}, {"frequency_cm-1": 163, "symmetry": "Ag", "relative_intensity": null, "raman_active": true, "kinetic_energy": "Zr 43%, F 43%"}, {"frequency_cm-1": 173, "symmetry": "Ag", "relative_intensity": null, "raman_active": true, "kinetic_energy": "F 90%"}, {"frequency_cm-1": 183, "symmetry": "Bg", "relative_intensity": null, "raman_active": true, "kinetic_energy": "F 63%, Ge 21%, Zr 16%"}, {"frequency_cm-1": 191, "symmetry": "Bu (⊥ b)", "relative_intensity": 1, "raman_active": false, "kinetic_energy": "F 94%"}, {"frequency_cm-1": 194, "symmetry": "Au (∥ b)", "relative_intensity": 0, "raman_active": false, "kinetic_energy": "F 78%"}, {"frequency_cm-1": 198, "symmetry": "Au (∥ b)", "relative_intensity": 4, "raman_active": false, "kinetic_energy": "F 91%"}, {"frequency_cm-1": 206, "symmetry": "Ag", "relative_intensity": null, "raman_active": true, "kinetic_energy": "F 63%, Zr 26%"}, {"frequency_cm-1": 220, "symmetry": "Bu (⊥ b)", "relative_intensity": 66, "raman_active": false, "kinetic_energy": "F 69%, Zr 20%"}, {"frequency_cm-1": 229, "symmetry": "Bg", "relative_intensity": null, "raman_active": true, "kinetic_energy": "F 87%"}, {"frequency_cm-1": 236, "symmetry": "Ag", "relative_intensity": null, "raman_active": true, "kinetic_energy": "F 94%"}, {"frequency_cm-1": 237, "symmetry": "Au (∥ b)", "relative_intensity": 0, "raman_active": false, "kinetic_energy": "F 100%"}, {"frequency_cm-1": 259, "symmetry": "Bg", "relative_intensity": null, "raman_active": true, "kinetic_energy": "F 92%"}, {"frequency_cm-1": 261, "symmetry": "Bu (⊥ b)", "relative_intensity": 6, "raman_active": false, "kinetic_energy": "F 60%, Zr 28%"}, {"frequency_cm-1": 265, "symmetry": "Ag", "relative_intensity": null, "raman_active": true, "kinetic_energy": "F 86%"}, {"frequency_cm-1": 266, "symmetry": "Au (∥ b)", "relative_intensity": 6, "raman_active": false, "kinetic_energy": "F 67%, Ge 32%"}, {"frequency_cm-1": 295, "symmetry": "Bg", "relative_intensity": null, "raman_active": true, "kinetic_energy": "Zr 49%, F 40%"}, {"frequency_cm-1": 305, "symmetry": "Au (∥ b)", "relative_intensity": 9, "raman_active": false, "kinetic_energy": "F 92%"}, {"frequency_cm-1": 305, "symmetry": "Bg", "relative_intensity": null, "raman_active": true, "kinetic_energy": "F 93%"}, {"frequency_cm-1": 305, "symmetry": "Bu (⊥ b)", "relative_intensity": 7, "raman_active": false, "kinetic_energy": "F 96%"}, {"frequency_cm-1": 322, "symmetry": "Ag", "relative_intensity": null, "raman_active": true, "kinetic_energy": "F 93%"}, {"frequency_cm-1": 329, "symmetry": "Bu (⊥ b)", "relative_intensity": 24, "raman_active": false, "kinetic_energy": "F 86%", "motion": "stretches Zr–F"}, {"frequency_cm-1": 350, "symmetry": "Au (∥ b)", "relative_intensity": 0, "raman_active": false, "kinetic_energy": "F 99%"}, {"frequency_cm-1": 351, "symmetry": "Ag", "relative_intensity": null, "raman_active": true, "kinetic_energy": "F 95%", "motion": "stretches Zr–F"}, {"frequency_cm-1": 355, "symmetry": "Bg", "relative_intensity": null, "raman_active": true, "kinetic_energy": "F 83%"}, {"frequency_cm-1": 390, "symmetry": "Bg", "relative_intensity": null, "raman_active": true, "kinetic_energy": "F 71%, Zr 25%", "motion": "stretches Zr–F"}, {"frequency_cm-1": 394, "symmetry": "Bu (⊥ b)", "relative_intensity": 100, "raman_active": false, "kinetic_energy": "F 88%", "motion": "stretches Zr–F"}, {"frequency_cm-1": 405, "symmetry": "Bu (⊥ b)", "relative_intensity": 8, "raman_active": false, "kinetic_energy": "F 94%", "motion": "stretches Zr–F"}, {"frequency_cm-1": 411, "symmetry": "Ag", "relative_intensity": null, "raman_active": true, "kinetic_energy": "F 91%", "motion": "stretches Zr–F"}, {"frequency_cm-1": 432, "symmetry": "Bg", "relative_intensity": null, "raman_active": true, "kinetic_energy": "F 90%", "motion": "stretches Zr–F and Ge–F"}, {"frequency_cm-1": 433, "symmetry": "Au (∥ b)", "relative_intensity": 36, "raman_active": false, "kinetic_energy": "F 64%, Zr 33%", "motion": "stretches Zr–F"}, {"frequency_cm-1": 434, "symmetry": "Bu (⊥ b)", "relative_intensity": 44, "raman_active": false, "kinetic_energy": "F 74%, Zr 20%", "motion": "stretches Zr–F"}, {"frequency_cm-1": 466, "symmetry": "Ag", "relative_intensity": null, "raman_active": true, "kinetic_energy": "F 97%", "motion": "stretches Zr–F"}, {"frequency_cm-1": 472, "symmetry": "Au (∥ b)", "relative_intensity": 62, "raman_active": false, "kinetic_energy": "F 92%", "motion": "stretches Ge–F and Zr–F"}, {"frequency_cm-1": 492, "symmetry": "Bg", "relative_intensity": null, "raman_active": true, "kinetic_energy": "F 78%, Zr 22%", "motion": "stretches Zr–F"}, {"frequency_cm-1": 568, "symmetry": "Au (∥ b)", "relative_intensity": 2, "raman_active": false, "kinetic_energy": "F 99%", "motion": "stretches Zr–F"}, {"frequency_cm-1": 571, "symmetry": "Ag", "relative_intensity": null, "raman_active": true, "kinetic_energy": "F 94%", "motion": "stretches Zr–F and Ge–F"}]}, "ground_state": {"method": "r²SCAN+rVV10", "program": "dft", "energy_above_hull_meV_per_atom": 18, "magnetic_order": "none"}, "notes_on_the_results": {"notes": ["The Born charges, as means over directions and each element's atoms, are 5.09 for Zr, 3.05 for Ge and −1.36 for F. A line's dipole needn't follow from the mean Born charges, since their principal values run from −2.85 to −0.51 for F.", "The remaining notes are on the crystal's structure and ground state.", "An estimate puts this formula's other structure higher. It rests on a stored DFT result in the DFT code's r²SCAN, shifted by a fit to the scale of the DFT code's r²SCAN+rVV10. Only the shift depends on a structure that a learned potential relaxed."]}, "run_times": {"this_property": ["r²SCAN+rVV10 finite-difference Γ-point phonons with their ground state (16 atoms, 48 k-points): 64 s on 16 vCPUs (AMD EPYC).", "r²SCAN DFPT permittivity and Born charges with their ground state (16 atoms, 48 k-points, further k-points of its own for the field's response): 12 s on 16 vCPUs (AMD EPYC).", "Together these used 20 vCPU-minutes."]}}